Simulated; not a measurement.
{"series": "Selective deposition: MoO₂(acac)₂ [bis(acetylacetonato)dioxomolybdenum] on a layer of each inhibitor on bare TiN(100)", "what_changes": "the inhibitor", "about": "These values are gathered from the members' own records, and the series may have further members that aren't given here. A pair of members is compared in the methods that have both. The methods disagree on it if two put it in opposite orders, each by more than any stated margin, and it's otherwise too close to tell if one is within that margin. Signs are counted likewise. A percentage is null where the mean size is within the margin. Agreement between methods doesn't show that they're right.", "quantities": [{"quantity": "the whole precursor's adsorption energy on the full layer, in eV", "methods_and_checks": ["Plane-wave PAW DFT on slabs in the DFT code. Learned potentials proposed the structures, r²SCAN+rVV10 converged them, and any other method is a single point on those. Energies have no zero-point terms. Each member has the fastest of its searched reactions, by transition-state theory at 250 °C and 10 Pa, so the sort can change along the series. A product can fall back until its by-product leaves, or until a further step uses it up, which is assumed to take a second. An H atom that splits off an arriving molecule on a metal is assumed not to return. The layer is one packing in a small periodic cell, on an ideal slab, and a missing molecule repeats in every cell. A real layer has a range of gaps, and boundaries and dirt, and can spread aside to make room. A co-reactant can also change it, as by hydrolysing a silane's remaining ligands. So these numbers don't say whether a real film grows. No barrier in a layer has been checked against a measurement. Forty cases on layers were searched again, from another seed and with twice the effort. In r²SCAN+rVV10, 76 bound states moved by 0.06 eV on average (5% of the binding), and three were lower by 0.2 to 0.9 eV. 126 reactions' tops moved by 0.15 eV (13% of their mean distance from the gas's level): 12 were lower by 0.2 to 1.3 eV, and 14 higher by 0.2 to 1.0. So the fastest rate at 250 °C moved over a hundredfold on 17 of 75 faces. Both searches share their potentials and their rules for sites, and can miss the same path. These are calculated steps on ideal slabs, and no forecast of whether or where a film grows, even where the methods agree. A rule that we built on such steps called 22 of 50 published cases of selective deposition rightly (44%), where always saying “no selectivity” gets 25."], "members": [{"member": "aniline", "r²SCAN+rVV10": -0.68, "rev-vdW-DF2": -0.58, "optB88-vdW": -0.86}]}, {"quantity": "the energy of the fastest reaction's top on the full layer, from the reactants, in eV", "methods_and_checks": ["Plane-wave PAW DFT on slabs in the DFT code. Learned potentials proposed the structures, r²SCAN+rVV10 converged them, and any other method is a single point on those. Energies have no zero-point terms. Each member has the fastest of its searched reactions, by transition-state theory at 250 °C and 10 Pa, so the sort can change along the series. A product can fall back until its by-product leaves, or until a further step uses it up, which is assumed to take a second. An H atom that splits off an arriving molecule on a metal is assumed not to return. The layer is one packing in a small periodic cell, on an ideal slab, and a missing molecule repeats in every cell. A real layer has a range of gaps, and boundaries and dirt, and can spread aside to make room. A co-reactant can also change it, as by hydrolysing a silane's remaining ligands. So these numbers don't say whether a real film grows. No barrier in a layer has been checked against a measurement. Forty cases on layers were searched again, from another seed and with twice the effort. In r²SCAN+rVV10, 76 bound states moved by 0.06 eV on average (5% of the binding), and three were lower by 0.2 to 0.9 eV. 126 reactions' tops moved by 0.15 eV (13% of their mean distance from the gas's level): 12 were lower by 0.2 to 1.3 eV, and 14 higher by 0.2 to 1.0. So the fastest rate at 250 °C moved over a hundredfold on 17 of 75 faces. Both searches share their potentials and their rules for sites, and can miss the same path. These are calculated steps on ideal slabs, and no forecast of whether or where a film grows, even where the methods agree. A rule that we built on such steps called 22 of 50 published cases of selective deposition rightly (44%), where always saying “no selectivity” gets 25."], "members": [{"member": "aniline", "note": "MoO₂(acac)₂ → C₁₀H₁₃MoO₆* + H*, by C–H scission, on the face's metal atoms. Its top is a constrained structure, and no saddle. The single point of the reaction's top lies 0.10 eV below the run that made its structure, so the two are probably in different electronic states.", "r²SCAN+rVV10": 2.94, "rev-vdW-DF2": 3.15, "optB88-vdW": 2.68}]}, {"quantity": "the whole precursor's adsorption energy on the layer with one molecule missing, in eV", "methods_and_checks": ["Plane-wave PAW DFT on slabs in the DFT code. Learned potentials proposed the structures, r²SCAN+rVV10 converged them, and any other method is a single point on those. Energies have no zero-point terms. Each member has the fastest of its searched reactions, by transition-state theory at 250 °C and 10 Pa, so the sort can change along the series. A product can fall back until its by-product leaves, or until a further step uses it up, which is assumed to take a second. An H atom that splits off an arriving molecule on a metal is assumed not to return. The layer is one packing in a small periodic cell, on an ideal slab, and a missing molecule repeats in every cell. A real layer has a range of gaps, and boundaries and dirt, and can spread aside to make room. A co-reactant can also change it, as by hydrolysing a silane's remaining ligands. So these numbers don't say whether a real film grows. No barrier in a layer has been checked against a measurement. Forty cases on layers were searched again, from another seed and with twice the effort. In r²SCAN+rVV10, 76 bound states moved by 0.06 eV on average (5% of the binding), and three were lower by 0.2 to 0.9 eV. 126 reactions' tops moved by 0.15 eV (13% of their mean distance from the gas's level): 12 were lower by 0.2 to 1.3 eV, and 14 higher by 0.2 to 1.0. So the fastest rate at 250 °C moved over a hundredfold on 17 of 75 faces. Both searches share their potentials and their rules for sites, and can miss the same path. These are calculated steps on ideal slabs, and no forecast of whether or where a film grows, even where the methods agree. A rule that we built on such steps called 22 of 50 published cases of selective deposition rightly (44%), where always saying “no selectivity” gets 25."], "members": [{"member": "aniline", "note": "It binds more strongly beyond a barrier to its entry.", "r²SCAN+rVV10": -0.91, "rev-vdW-DF2": -0.76, "optB88-vdW": -1.13}]}, {"quantity": "the energy of the fastest reaction's top on the layer with one molecule missing, from the reactants, in eV", "methods_and_checks": ["Plane-wave PAW DFT on slabs in the DFT code. Learned potentials proposed the structures, r²SCAN+rVV10 converged them, and any other method is a single point on those. Energies have no zero-point terms. Each member has the fastest of its searched reactions, by transition-state theory at 250 °C and 10 Pa, so the sort can change along the series. A product can fall back until its by-product leaves, or until a further step uses it up, which is assumed to take a second. An H atom that splits off an arriving molecule on a metal is assumed not to return. The layer is one packing in a small periodic cell, on an ideal slab, and a missing molecule repeats in every cell. A real layer has a range of gaps, and boundaries and dirt, and can spread aside to make room. A co-reactant can also change it, as by hydrolysing a silane's remaining ligands. So these numbers don't say whether a real film grows. No barrier in a layer has been checked against a measurement. Forty cases on layers were searched again, from another seed and with twice the effort. In r²SCAN+rVV10, 76 bound states moved by 0.06 eV on average (5% of the binding), and three were lower by 0.2 to 0.9 eV. 126 reactions' tops moved by 0.15 eV (13% of their mean distance from the gas's level): 12 were lower by 0.2 to 1.3 eV, and 14 higher by 0.2 to 1.0. So the fastest rate at 250 °C moved over a hundredfold on 17 of 75 faces. Both searches share their potentials and their rules for sites, and can miss the same path. These are calculated steps on ideal slabs, and no forecast of whether or where a film grows, even where the methods agree. A rule that we built on such steps called 22 of 50 published cases of selective deposition rightly (44%), where always saying “no selectivity” gets 25."], "members": [{"member": "aniline", "note": "[C₆H₅N]H* + MoO₂(acac)₂ → [C₆H₅N]MoO₂(acac)* + Hacac, where the inhibitor's group is in square brackets. Its top is a constrained structure, and no saddle.", "r²SCAN+rVV10": -0.5, "rev-vdW-DF2": -0.15, "optB88-vdW": -0.56}]}]}